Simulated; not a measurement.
{"series": "Wet etching by OH⁻, with 6 further water molecules: Si–CH₃, with OH or F on the centre", "what_changes": "the number of F groups on the centre", "about": "These values are gathered from the members' own records, and the series may have further members that aren't given here. A pair of members is compared in the methods that have both. The methods disagree on it if two put it in opposite orders, each by more than any stated margin, and it's otherwise too close to tell if one is within that margin. Signs are counted likewise. A percentage is null where the mean size is within the margin. Agreement between methods doesn't show that they're right.", "quantities": [{"quantity": "the free-energy barrier at 25 °C, in kJ/mol, as the largest rise from the separate reactants, their complex or an intermediate", "methods_and_checks": ["Each cluster is a free molecule, whose name gives the bond that breaks after a dash, or as atoms 1 and 2 of its SMILES, and one step's rate isn't a film's etch rate. The functionals' values are def2-TZVPD single points by PySCF 2.15.1, in SMD water unless another continuum is named, on B3LYP-D4's structures, which a learned potential proposed, and with B3LYP-D4's vibrations. Any CCSD(T) is Psi4 1.11's DLPNO, with MP2's correction to the basis limit and ωB97M-V's solvation. The separate reactants are the cluster alone, and the etchant with its waters, each at 1 mol/L but for water, which is pure. Every method's barrier is along the path whose top is the lowest found by ωB97M-V, though it may start from a minimum beside that path, and every method's highest free energy is on that same path, which needn't be the lowest by the other methods. These calculations missed their check against measurements. ωB97M-V's barriers are 13 kJ/mol (17%) off on average for molecules in water, and order 49 of 53 clearly different pairs rightly, but its differences are about as far off as the measured ones are large. Against films' etch rates it's 27 kJ/mol (30%) off for Si, Ge and their compounds, and 44 (54%) too low for metals' oxides. It orders only 24 of 35 clear pairs of films rightly, and wrongly makes nitride faster than silica in dilute HF, and Ge slower than Si in H₂O₂.", "Water's own path also runs in such a bath, so a barrier above water's doesn't mean that this etchant slows the step."], "members": [{"member": "Si(OH)₃–CH₃", "note": "Associative. Its record lists a doubt.", "ωB97M-V": 137.6, "PBE0-D3(BJ)": 143.4, "r²SCAN-D4": 140.9, "LC-ωPBE-D3(BJ)": 151.0, "ωB97M-V in C-PCM": 133.8}, {"member": "SiF₃–CH₃", "note": "Associative.", "ωB97M-V": 138.9, "PBE0-D3(BJ)": 135.0, "r²SCAN-D4": 125.2, "LC-ωPBE-D3(BJ)": 135.8, "ωB97M-V in C-PCM": 140.1}], "agreement": {"margin": 4.0, "all methods": {"on_each_member's_sign": {"agree": 2, "disagree": 0}, "on_each_pair's_order": {"agree": 0, "disagree": 1}}, "PBE0-D3(BJ) against ωB97M-V": {"on_each_member's_sign": {"agree": 2, "disagree": 0}, "on_each_pair's_order": {"agree": 0, "disagree": 0, "too_close_to_tell": 1}, "mean_difference": 0.95, "mean_absolute_difference_as_percent_of_the_mean_size": 3.5, "mean_absolute_difference_in_changes_between_members_as_percent_of_their_mean_size": null}, "r²SCAN-D4 against ωB97M-V": {"on_each_member's_sign": {"agree": 2, "disagree": 0}, "on_each_pair's_order": {"agree": 0, "disagree": 0, "too_close_to_tell": 1}, "mean_difference": -5.2, "mean_absolute_difference_as_percent_of_the_mean_size": 6.1, "mean_absolute_difference_in_changes_between_members_as_percent_of_their_mean_size": null}, "LC-ωPBE-D3(BJ) against ωB97M-V": {"on_each_member's_sign": {"agree": 2, "disagree": 0}, "on_each_pair's_order": {"agree": 0, "disagree": 0, "too_close_to_tell": 1}, "mean_difference": 5.15, "mean_absolute_difference_as_percent_of_the_mean_size": 6.0, "mean_absolute_difference_in_changes_between_members_as_percent_of_their_mean_size": null}, "ωB97M-V in C-PCM against ωB97M-V": {"on_each_member's_sign": {"agree": 2, "disagree": 0}, "on_each_pair's_order": {"agree": 0, "disagree": 0, "too_close_to_tell": 1}, "mean_difference": -1.3, "mean_absolute_difference_as_percent_of_the_mean_size": 1.8, "mean_absolute_difference_in_changes_between_members_as_percent_of_their_mean_size": null}}}, {"quantity": "the path's highest free energy above the separate reactants at 25 °C, in kJ/mol", "methods_and_checks": ["Each cluster is a free molecule, whose name gives the bond that breaks after a dash, or as atoms 1 and 2 of its SMILES, and one step's rate isn't a film's etch rate. The functionals' values are def2-TZVPD single points by PySCF 2.15.1, in SMD water unless another continuum is named, on B3LYP-D4's structures, which a learned potential proposed, and with B3LYP-D4's vibrations. Any CCSD(T) is Psi4 1.11's DLPNO, with MP2's correction to the basis limit and ωB97M-V's solvation. The separate reactants are the cluster alone, and the etchant with its waters, each at 1 mol/L but for water, which is pure. Every method's barrier is along the path whose top is the lowest found by ωB97M-V, though it may start from a minimum beside that path, and every method's highest free energy is on that same path, which needn't be the lowest by the other methods. These calculations missed their check against measurements. ωB97M-V's barriers are 13 kJ/mol (17%) off on average for molecules in water, and order 49 of 53 clearly different pairs rightly, but its differences are about as far off as the measured ones are large. Against films' etch rates it's 27 kJ/mol (30%) off for Si, Ge and their compounds, and 44 (54%) too low for metals' oxides. It orders only 24 of 35 clear pairs of films rightly, and wrongly makes nitride faster than silica in dilute HF, and Ge slower than Si in H₂O₂.", "Water's own path also runs in such a bath, so a barrier above water's doesn't mean that this etchant slows the step."], "members": [{"member": "Si(OH)₃–CH₃", "ωB97M-V": 132.0, "PBE0-D3(BJ)": 133.8, "r²SCAN-D4": 129.0, "LC-ωPBE-D3(BJ)": 151.0, "ωB97M-V in C-PCM": 122.0}, {"member": "SiF₃–CH₃", "ωB97M-V": 96.9, "PBE0-D3(BJ)": 101.4, "r²SCAN-D4": 87.5, "LC-ωPBE-D3(BJ)": 102.8, "ωB97M-V in C-PCM": 93.1}], "agreement": {"margin": 4.0, "all methods": {"on_each_member's_sign": {"agree": 2, "disagree": 0}, "on_each_pair's_order": {"agree": 1, "disagree": 0}}, "PBE0-D3(BJ) against ωB97M-V": {"on_each_member's_sign": {"agree": 2, "disagree": 0}, "on_each_pair's_order": {"agree": 1, "disagree": 0}, "mean_difference": 3.15, "mean_absolute_difference_as_percent_of_the_mean_size": 2.8, "mean_absolute_difference_in_changes_between_members_as_percent_of_their_mean_size": 7.7}, "r²SCAN-D4 against ωB97M-V": {"on_each_member's_sign": {"agree": 2, "disagree": 0}, "on_each_pair's_order": {"agree": 1, "disagree": 0}, "mean_difference": -6.2, "mean_absolute_difference_as_percent_of_the_mean_size": 5.4, "mean_absolute_difference_in_changes_between_members_as_percent_of_their_mean_size": 18.2}, "LC-ωPBE-D3(BJ) against ωB97M-V": {"on_each_member's_sign": {"agree": 2, "disagree": 0}, "on_each_pair's_order": {"agree": 1, "disagree": 0}, "mean_difference": 12.4, "mean_absolute_difference_as_percent_of_the_mean_size": 10.9, "mean_absolute_difference_in_changes_between_members_as_percent_of_their_mean_size": 37.3}, "ωB97M-V in C-PCM against ωB97M-V": {"on_each_member's_sign": {"agree": 2, "disagree": 0}, "on_each_pair's_order": {"agree": 1, "disagree": 0}, "mean_difference": -6.9, "mean_absolute_difference_as_percent_of_the_mean_size": 6.0, "mean_absolute_difference_in_changes_between_members_as_percent_of_their_mean_size": 17.7}}}]}